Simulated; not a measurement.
{"series": "The (41-51) twin boundary in WC type crystals", "what_changes": "the crystal", "about": "These values are gathered from the members' own records, and the series may have further members that aren't given here. A pair of members is compared in the methods that have both. The methods disagree on it if two put it in opposite orders, each by more than any stated margin, and it's otherwise too close to tell if one is within that margin. Signs are counted likewise. A percentage is null where the mean size is within the margin. Agreement between methods doesn't show that they're right.", "quantities": [{"quantity": "the boundary's energy, in J/m²", "methods_and_checks": ["DFT at 0 K in the DFT code, on the lowest form that a search with potentials found, but for any that was set aside. r²SCAN relaxed it, and PBEsol and RPBE are single points, scaled to their own bulk volumes. The boundary has the crystal's own composition. The parted faces keep the boundary's repeat, with no larger reconstruction, and may keep part of the boundary. A larger repeat or a further search may find a weaker cut. Our energies of conducting compounds' boundaries have no lab check, as we found no usable measurement."], "members": [{"member": "MoP", "r²SCAN": 1.916, "PBEsol": 1.926, "RPBE": 1.728}, {"member": "TaN", "note": "Few or none of the search's random starts led straight to this form, so a lower one may well exist.", "r²SCAN": 3.112, "PBEsol": 3.1, "RPBE": 2.69}, {"member": "WC", "r²SCAN": 3.892, "PBEsol": 3.956, "RPBE": 3.58}], "agreement": {"margin": 0.02, "all methods": {"on_each_member's_sign": {"agree": 3, "disagree": 0}, "on_each_pair's_order": {"agree": 3, "disagree": 0}}, "PBEsol against r²SCAN": {"on_each_member's_sign": {"agree": 3, "disagree": 0}, "on_each_pair's_order": {"agree": 3, "disagree": 0}, "mean_difference": 0.0207, "mean_absolute_difference_as_percent_of_the_mean_size": 1.0, "mean_absolute_difference_in_changes_between_members_as_percent_of_their_mean_size": 3.8}, "RPBE against r²SCAN": {"on_each_member's_sign": {"agree": 3, "disagree": 0}, "on_each_pair's_order": {"agree": 3, "disagree": 0}, "mean_difference": -0.307, "mean_absolute_difference_as_percent_of_the_mean_size": 10.3, "mean_absolute_difference_in_changes_between_members_as_percent_of_their_mean_size": 11.8}}}, {"quantity": "the work of separation, in J/m²", "methods_and_checks": ["DFT at 0 K in the DFT code, on the lowest form that a search with potentials found, but for any that was set aside. r²SCAN relaxed it, and PBEsol and RPBE are single points, scaled to their own bulk volumes. The boundary has the crystal's own composition. The parted faces keep the boundary's repeat, with no larger reconstruction, and may keep part of the boundary. A larger repeat or a further search may find a weaker cut. Our energies of conducting compounds' boundaries have no lab check, as we found no usable measurement."], "members": [{"member": "MoP", "r²SCAN": 2.87, "PBEsol": 3.26, "RPBE": 2.32}, {"member": "TaN", "note": "Few or none of the search's random starts led straight to this form, so a lower one may well exist.", "r²SCAN": 3.23, "PBEsol": 3.35, "RPBE": 2.32}, {"member": "WC", "r²SCAN": 4.39, "PBEsol": 4.65, "RPBE": 3.66}], "agreement": {"margin": 0.04, "all methods": {"on_each_member's_sign": {"agree": 3, "disagree": 0}, "on_each_pair's_order": {"agree": 2, "disagree": 0, "too_close_to_tell": 1}}, "PBEsol against r²SCAN": {"on_each_member's_sign": {"agree": 3, "disagree": 0}, "on_each_pair's_order": {"agree": 3, "disagree": 0}, "mean_difference": 0.257, "mean_absolute_difference_as_percent_of_the_mean_size": 7.3, "mean_absolute_difference_in_changes_between_members_as_percent_of_their_mean_size": 17.8}, "RPBE against r²SCAN": {"on_each_member's_sign": {"agree": 3, "disagree": 0}, "on_each_pair's_order": {"agree": 2, "disagree": 0, "too_close_to_tell": 1}, "mean_difference": -0.73, "mean_absolute_difference_as_percent_of_the_mean_size": 20.9, "mean_absolute_difference_in_changes_between_members_as_percent_of_their_mean_size": 23.7}}}, {"quantity": "the excess volume, in Å³/Å²", "methods_and_checks": ["DFT at 0 K in the DFT code, on the lowest form that a search with potentials found, but for any that was set aside. r²SCAN relaxed it, and PBEsol and RPBE are single points, scaled to their own bulk volumes. The boundary has the crystal's own composition. The parted faces keep the boundary's repeat, with no larger reconstruction, and may keep part of the boundary. A larger repeat or a further search may find a weaker cut. Our energies of conducting compounds' boundaries have no lab check, as we found no usable measurement."], "members": [{"member": "MoP", "r²SCAN": 0.19}, {"member": "TaN", "note": "Few or none of the search's random starts led straight to this form, so a lower one may well exist.", "r²SCAN": 0.51}, {"member": "WC", "r²SCAN": 0.31}]}]}